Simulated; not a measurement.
{"formula": "Ba3CaPdO6", "space_group": "R-3c", "property": "elastic stiffness", "method": {"name": "r²SCAN, from the stresses under strains of about 1% with the atoms relaxed, at 0 K", "program": "dft", "known_error": "In our tests of r²SCAN on semiconductors and insulators without moments, the bulk modulus was typically 6% from the measured one (167 crystals), and the shear modulus 4%, mostly too high (57)."}, "notes": ["The constants are the independent ones, in Voigt's notation, with x along a and y in the plane of a and b.", "The first three moduli are a polycrystal's, as Hill's means of Reuss's and Voigt's bounds, and they give the sound speeds and the Debye temperature. The hydrostatic bulk modulus is a single crystal's, in the limit of zero pressure. The minimum conductivity is Cahill's estimate of what vibrations alone would carry in the same solid fully disordered, at high temperature, and isn't the crystal's.", "An elastically stable crystal can still have unstable vibrations.", "The remaining notes are on the crystal's structure and ground state.", "In our tests on compounds of Rh, Ir, Pd, Pt or Au with oxygen or a halogen, the gap in r²SCAN was typically 30 to 50% narrower than HSE06's, which may itself be too wide."], "structure": {"cell": {"a": 10.237, "c": 11.727}, "sites": [["Ba", "18e", 0.3635, 0, 0.25], ["Ca", "6a", 0, 0, 0.25], ["Pd", "6b", 0, 0, 0], ["O", "36f", 0.0181, 0.1684, 0.3935]], "relaxed_in": "r²SCAN", "starting_structure": "a guess, made by putting other elements into another crystal's structure, and relaxing or resizing it with learned potentials"}, "values": {"bulk_modulus_GPa": 102, "shear_modulus_GPa": 52.3, "young_modulus_GPa": 134, "poisson_ratio": 0.28, "elastically_stable": true, "elastic_constants_GPa": {"C11": 167, "C12": 73.3, "C13": 58.6, "C33": 206, "C44": 50.8, "C14": 2.7}, "density_g_per_cm3": 6.13, "hydrostatic_bulk_modulus_GPa": 102, "bulk_modulus_bounds_GPa": [102, 102], "shear_modulus_bounds_GPa": [51.6, 52.9], "universal_anisotropy_index": 0.13, "bulk_over_shear_modulus": 1.95, "young_moduli_along_x_y_z_GPa": [128, 128, 178], "linear_compressibilities_along_x_y_z_per_TPa": [3.47, 3.47, 2.88], "longitudinal_sound_speed_km_per_s": 5.3, "transverse_sound_speed_km_per_s": 2.92, "mean_sound_speed_km_per_s": 3.25, "debye_temperature_K": 384, "minimum_lattice_thermal_conductivity_W_per_m_K": 0.97}, "ground_state": {"method": "r²SCAN", "program": "dft", "energy_above_hull_meV_per_atom": 0, "magnetic_order": "none"}, "run_times": {"this_property": ["r²SCAN relaxation in a fixed cell for the elastic constants, 5 runs (22 atoms, 54 k-points): from 9 s (1 step) to 19 s (4 steps) on 16 vCPUs (AMD EPYC), summing to 82 s."]}}